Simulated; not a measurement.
{"material": "P2₁3 PdGa(100) on Cmcm InI(010)", "family": "metals on semiconductors and insulators", "design": {"substrate": "InI", "film": "PdGa", "fit": 1}, "method": "One abrupt interface between two stoichiometric slabs in vacuum, at 0 K, with the film strained to the substrate. Indices are on the axes of each space group's standard setting. Each crystal was relaxed beforehand in r²SCAN+rVV10 in VASP. The learned potential PET-MAD ranked its faces and endings, and with D3 chose the arrangement, and but for magnetic metals and some other magnets set the film's thinning and inner displacements and each slab's far face, which DFT holds as they are. r²SCAN+rVV10 in our DFT code (PAW, 480 eV, dipole correction) relaxed up to 6 Å on each side of the interface, and the same atoms of each slab alone, for up to three pairs of endings. The values are those of the pair with the highest work of separation less the cost of its two cuts, which is the potential's less what the bare slabs gain in DFT. Band edges are those of the unstrained bulk crystals in HSE06, plus any spin–orbit shift from r²SCAN in VASP, lined up by the atoms' potentials in each slab's middle, and followed to the interface along any field there.", "check_against_measurements": {"summary": "The barriers were compared with published measurements on 249 pairs, whatever face was measured and with a pair's two barriers related by its measured gap, and were 0.45 eV off for electrons and 0.53 for holes (root mean square), with the largest misses on wide gaps. Their differences between two substrates under one metal beat predicting none, though for electrons only narrowly without the gaps of over 5 eV, but those between two metals on one substrate didn't: they were 0.44 eV off against 0.38, though 70% of those measured at 0.2 eV or more had the right sign. The works were compared with those of 62 pairs, mostly from liquid drops on ceramics or glass and then raised by 28% (the median by which the solid metals' calculated surface energies exceed their liquids' measured surface tensions), and were 0.76 J/m² too high on average, most of all on nitrides, SiC and diamond, and their differences were worse than predicting none (1.04 against 0.54 J/m²). The dipole is unchecked. Where two metals' barriers were calculated to differ by 0.65 eV or more, the measured difference was typically a third of that, so a ranking of metals is the calculation's, and may not hold in real contacts. The 25 electron barriers that were calculated at 0.6 eV or less, with 1.5 eV or more for holes, were 0.5 eV too low on average. About a fifth of the library was added after this comparison: most of its magnets, ordered alloys and semimetals, every crystal of over 24 atoms, and those with Pr, Nd or a noble gas. Eleven electron barriers with those metals, seven of them Cr's, were then 0.77 eV off, or 0.43 without Cr on BN, which was 2.2 eV too low. Three more were stopped unfinished.", "properties": {"electron barrier": {"bar": "missed, with an error in a change of substrate of 0.63 eV, against a bar of 0.40 and 1.31 for predicting no change", "least_change_taken_as_resolved": "0.65 eV"}, "hole barrier": {"bar": "missed, with an error in a change of substrate of 0.80 eV, against a bar of 0.40 and 1.71 for predicting no change", "least_change_taken_as_resolved": "0.8 eV"}}, "failed": {"a barrier's change between two metals on one substrate": "an error of 0.44 eV, against a bar of 0.40 and 0.38 for predicting no change", "work of separation": "an error in a change of 1.04 J/m², against a bar of 0.45 and 0.54 for predicting no change"}}, "known_limit": "Against measurements of liquid metals on crystals with a gap, this method's works of separation did worse than predicting no change. They are those of ideal, clean faces, and can be many times the measured ones, above all on diamond, SiC and nitrides. Our DFT code often warns that a k-mesh, which is shifted off Γ, lacks the crystal's symmetry. For 107 bulk crystals with that warning, the HSE06 gaps were within 0.1 eV of VASP's. Its effect on the slabs is untested.", "warnings": ["Nothing tests how far the two crystals would react in time, or whether this interface could be grown. Other faces, endings or oxygen contents can give very different values."], "substrate": {"formula": "InI", "space_group": "Cmcm", "lattice_lengths_A": [4.852, 12.628, 4.711], "face": "(010)", "cells_in_the_ending": 1, "outer_planes_before_relaxing": "In, I at 0.6 Å", "on_the_relaxed_bare_face": "each element's outermost atom lies at a depth of 0.0 Å for In and 0.6 Å for I", "hse06_gap_eV": 1.42, "r2scan_rvv10_gap_without_spin_orbit_coupling_eV": 1.26, "spin_orbit_coupling_included": true, "bare_ionisation_energy_eV": 4.69, "bare_electron_affinity_eV": 3.28}, "film": {"formula": "PdGa", "space_group": "P2_13", "lattice_lengths_A": [4.889, 4.889, 4.889], "face": "(100)", "cells_in_the_ending": 1, "outer_planes_before_relaxing": "PdGa, PdGa at 1.0 Å, PdGa at 2.5 Å", "on_the_relaxed_bare_face": "each element's outermost atom lies at a depth of 0.0 Å for Ga and 0.0 Å for Pd", "note": "The lattice lengths are the unstrained crystal's, and the bare levels the strained film's.", "bare_work_function_eV": 4.5}, "fit": "1 cell of PdGa(100) on 1 of InI(010), with [001] along [001], in 22.9 Å² and 36 atoms; the film is strained by −0.8% and −3.6% in the plane and +2.5% along its normal", "values": {"electron_barrier_eV": 0.55, "hole_barrier_eV": 0.87, "work_of_separation_J_per_m2": 0.88, "shortest_distance_across_A": 2.62, "interface_dipole_eV": 0.68}, "standard_errors": {}, "definitions": {"electron_barrier_eV": "The substrate's conduction edge less the Fermi level.", "hole_barrier_eV": "The Fermi level less the substrate's valence edge.", "work_of_separation_J_per_m2": "The energy to part the interface into two relaxed slabs, with the film still strained.", "shortest_distance_across_A": "The shortest distance between an atom of the substrate and one of the film.", "interface_dipole_eV": "How far joining raises the film's levels against the substrate's, from where a common vacuum level puts them."}, "search": ["the learned potential PET-MAD, with D3's dispersion, relaxed 32 placings, and has a work of separation of 0.94 J/m² for this one", "InI ends, before relaxing and in one cell of its face, in In, I at 0.6 Å", "PdGa ends, before relaxing and in one cell of its face, in PdGa, PdGa at 1.0 Å, PdGa at 2.5 Å", "PdGa is chiral, and the search may have laid it in either hand"], "other_endings": [], "bonding": "shortest distance across 2.62 Å (Pd–In, the film's atom first); contacts within 1.17 times their covalent radii and 0.7 Å of both atoms' shortest: Pd–In 4.4 per nm² at 2.62 Å", "structure": {"cell_A": [[4.711, 0.0, 0.0], [0.0, 4.852, 0.0], [0.0, 0.0, 50.4]], "symbols": "In I I In In I I In In I I In In I I In Pd Ga Ga Pd Pd Ga Ga Pd Pd Ga Ga Pd Pd Ga Ga Pd Pd Ga Ga Pd", "substrate_atoms": 16, "positions_from_the_learned_potential_A": [[1.19, 4.85, 7.19], [3.54, 2.43, 7.76], [1.18, 0.0, 10.39], [3.53, 2.42, 10.97], [1.18, 2.43, 13.49], [3.53, 4.85, 14.08], [1.18, 2.43, 16.7], [3.53, 0.0, 17.28], [1.18, 4.85, 19.8], [3.53, 2.43, 20.39], [1.18, 0.0, 23.01], [3.53, 2.43, 23.6], [1.18, 2.43, 26.09], [3.53, 4.85, 26.69], [1.17, 2.41, 29.26], [3.51, 4.69, 29.85], [0.99, 3.42, 43.15], [3.36, 2.48, 43.21], [0.92, 0.99, 42.5], [3.29, 0.04, 42.25], [2.35, 2.44, 40.74], [0.03, 3.42, 40.77], [2.38, 0.05, 39.85], [4.7, 1.03, 39.78], [0.91, 3.47, 38.34], [3.22, 2.47, 38.27], [0.87, 1.01, 37.36], [3.27, 0.02, 37.32], [2.34, 2.45, 35.86], [0.01, 3.43, 35.78], [2.39, 0.06, 34.88], [4.7, 1.05, 34.86], [0.96, 3.46, 33.39], [3.29, 2.51, 33.09], [1.03, 1.02, 32.42], [3.38, 0.08, 32.44]], "relaxed_positions_A": [[1.19, 4.85, 7.19], [3.54, 2.43, 7.76], [1.18, 0.0, 10.39], [3.53, 2.42, 10.97], [1.18, 2.43, 13.49], [3.53, 4.85, 14.08], [1.18, 2.43, 16.7], [3.53, 0.0, 17.28], [1.18, 4.85, 19.8], [3.53, 2.43, 20.39], [1.18, 0.0, 23.01], [3.53, 2.43, 23.6], [1.18, 2.44, 26.05], [3.53, 4.86, 26.7], [1.17, 2.44, 29.21], [3.53, 4.7, 29.85], [0.98, 3.42, 43.2], [3.35, 2.48, 43.26], [0.91, 0.99, 42.54], [3.28, 0.03, 42.29], [2.34, 2.44, 40.78], [0.02, 3.42, 40.81], [2.37, 0.05, 39.9], [4.69, 1.02, 39.82], [0.9, 3.46, 38.38], [3.21, 2.47, 38.31], [0.86, 0.99, 37.39], [3.27, -0.0, 37.35], [2.32, 2.42, 35.9], [0.01, 3.43, 35.82], [2.4, 0.03, 34.92], [4.68, 1.06, 34.87], [0.97, 3.45, 33.42], [3.3, 2.52, 33.1], [1.04, 1.02, 32.5], [3.39, 0.08, 32.45]], "largest_force_eV_per_A": 0.009}, "run_times": ["structure search with the learned potential PET-MAD and D3 (36 atoms): 106 s on 16 vCPUs (AMD EPYC).", "r²SCAN+rVV10 potentials and edges of a bulk crystal in our DFT code (4 atoms): 4 s on 16 vCPUs (AMD EPYC).", "HSE06 band edges of a bulk crystal in our DFT code (4 atoms): 8 s on 16 vCPUs (AMD EPYC).", "r²SCAN+rVV10 relaxation of a slab in our DFT code, 3 runs (16 to 36 atoms): 12 to 89 s each on 16 vCPUs (AMD EPYC).", "r²SCAN+rVV10 single point of a slab in our DFT code, 3 runs (16 to 36 atoms): 20 to 100 s each on 16 vCPUs (AMD EPYC)."]}